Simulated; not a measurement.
{"material": "Pm-3m SrTiO₃(100) on I-42m Cu₂ZnGeSe₄(001)", "family": "junctions of semiconductors and insulators", "design": {"substrate": "Cu2ZnGeSe4", "film": "SrTiO3", "fit": 1}, "method": "One abrupt interface between two stoichiometric slabs in vacuum, at 0 K, with the film strained to the substrate. Indices are on the axes of each space group's standard setting. Each crystal was relaxed beforehand in r²SCAN+rVV10 in VASP. The learned potential PET-MAD ranked its faces and endings, and with D3 chose the arrangement, and but for magnetic metals and some other magnets set the film's thinning and inner displacements and each slab's far face, which DFT holds as they are. r²SCAN+rVV10 in our DFT code (PAW, 480 eV, dipole correction) relaxed up to 6 Å on each side of the interface, and the same atoms of each slab alone, for up to three pairs of endings. The values are those of the pair with the highest work of separation less the cost of its two cuts, which is the potential's less what the bare slabs gain in DFT. Band edges are those of the unstrained bulk crystals in HSE06, plus any spin–orbit shift from r²SCAN in VASP, lined up by the atoms' potentials in each slab's middle, and followed to the interface along any field there.", "check_against_measurements": {"summary": "The valence offsets were compared with published measurements on 103 pairs, whatever face was measured, and the conduction offsets on 40, many of them derived from measured gaps. They were 0.91 and 0.93 eV off (root mean square). Half of the valence offsets were within 0.38 eV, but 19 missed by over 1 eV, and the worst by 3.9 eV. Sorted afterwards, those with a face that is said to be made neutral by a partly filled plane, or with a warning of a field, did no better than predicting no change, and those with a gap of over 6 eV were about 1.2 eV off. The work and the dipole are unchecked. About a fifth of the library was added after this comparison: most of its magnets, ordered alloys and semimetals, every crystal of over 24 atoms, and those with Pr, Nd or a noble gas.", "properties": {"valence offset": {"bar": "missed, with a mean error in a change of 0.92 eV, against a bar of 0.35 and 1.76 for predicting no change", "least_change_taken_as_resolved": "0.95 eV"}, "conduction offset": {"bar": "missed, with a mean error in a change of 0.70 eV, against a bar of 0.35 and 1.42 for predicting no change", "least_change_taken_as_resolved": "0.95 eV"}}}, "warnings": ["Nothing tests how far the two crystals would react in time, or whether this interface could be grown. Other faces, endings or oxygen contents can give very different values."], "caution": "Some of these results are doubtful; see the notes after them.", "substrate": {"formula": "Cu2ZnGeSe4", "space_group": "I-42m", "lattice_lengths_A": [5.562, 5.562, 11.136], "face": "(001)", "cells_in_the_ending": 1, "outer_planes_before_relaxing": "Cu, Se₂ at 1.3 Å, ZnGe at 2.8 Å (the cut goes through a plane of Cu₂, and leaves it partly filled, with Cu)", "on_the_relaxed_bare_face": "each element's outermost atom lies at a depth of 0.0 Å for Cu, 0.2 Å for Se, 1.6 Å for Zn and 1.7 Å for Ge", "hse06_gap_eV": 0.8, "r2scan_rvv10_gap_without_spin_orbit_coupling_eV": 0.11, "spin_orbit_coupling_included": true, "bare_ionisation_energy_eV": 5.17, "bare_electron_affinity_eV": 4.38}, "film": {"formula": "SrTiO3", "space_group": "Pm-3m", "lattice_lengths_A": [3.902, 3.902, 3.902], "face": "(100)", "cells_in_the_ending": 1, "outer_planes_before_relaxing": "TiO₂, SrO at 2.0 Å", "on_the_relaxed_bare_face": "each element's outermost atom lies at a depth of 0.0 Å for O, 0.1 Å for Ti and 1.8 Å for Sr", "note": "The lattice lengths are the unstrained crystal's, and the bare levels the strained film's.", "hse06_gap_eV": 3.34, "r2scan_rvv10_gap_without_spin_orbit_coupling_eV": 2.27, "spin_orbit_coupling_included": true, "bare_ionisation_energy_eV": 7.14, "bare_electron_affinity_eV": 3.81}, "fit": "2 cells of SrTiO₃(100) on 1 of Cu₂ZnGeSe₄(001), with [01-1] along [100], in 30.9 Å² and 82 atoms; the film is strained by +0.8% and +0.8% in the plane and −0.2% along its normal", "values": {"valence_offset_eV": -1.92, "conduction_offset_eV": 0.62, "work_of_separation_J_per_m2": 0.92, "shortest_distance_across_A": 1.91, "interface_dipole_eV": 0.04, "alignment": "straddling (type I), with the lower conduction edge in Cu₂ZnGeSe₄ and the higher valence edge in Cu₂ZnGeSe₄"}, "standard_errors": {"work_of_separation_J_per_m2": 0.05, "valence_offset_eV": 0.29, "conduction_offset_eV": 0.29, "interface_dipole_eV": 0.97}, "definitions": {"valence_offset_eV": "The film's valence edge less the substrate's.", "conduction_offset_eV": "The film's conduction edge less the substrate's.", "work_of_separation_J_per_m2": "The energy to part the interface into two relaxed slabs, with the film still strained.", "shortest_distance_across_A": "The shortest distance between an atom of the substrate and one of the film.", "interface_dipole_eV": "How far joining raises the film's levels against the substrate's, from where a common vacuum level puts them.", "standard_errors": "Rough allowances for tied endings, a field in a slab, charge in r²SCAN's bands or a semimetal's gap on the k-mesh. They aren't statistical, and leave out the method's own error."}, "search": ["the learned potential PET-MAD, with D3's dispersion, relaxed 32 placings of 2 pairs of endings, and has a work of separation of 0.92 J/m² for this one", "Cu₂ZnGeSe₄ ends, before relaxing and in one cell of its face, in Cu, Se₂ at 1.3 Å, ZnGe at 2.8 Å (the cut goes through a plane of Cu₂, and leaves it partly filled, with Cu)", "SrTiO₃ ends, before relaxing and in one cell of its face, in TiO₂, SrO at 2.0 Å"], "other_endings": ["in the same DFT with SrTiO₃ ending in SrO, TiO₂ at 2.0 Å, which ranks 0.08 J/m² behind: valence offset −1.35 eV, conduction offset +1.19 eV, dipole −1.90 eV and work of separation 0.83 J/m², with a bare ionisation energy of 4.62 eV for SrTiO₃ and O–Cu nearest across (its joined cell's furthest atom, of Cu, moved 0.56 Å)", "another pair of endings ties with the first, in this ranking or in the potential's alone, so its values could have come first"], "bonding": "shortest distance across 1.91 Å (O–Cu, the film's atom first); contacts within 1.17 times their covalent radii and 0.7 Å of both atoms' shortest: O–Cu 3.2 per nm² at 1.91 Å, Ti–Se 6.5 per nm² at 2.90–2.91 Å", "structure": {"cell_A": [[5.562, 0.0, 0.0], [0.0, 5.562, 0.0], [0.0, 0.0, 53.76]], "symbols": "Cu Se Se Zn Ge Se Se Cu Cu Se Se Zn Ge Se Se Cu Cu Se Se Zn Ge Se Se Cu Cu Se Se Zn Ge Se Se Cu Sr O Ti O O Sr O Ti O O Sr O Ti O O Sr O Ti O O Sr O Ti O O Sr O Ti O O Sr O Ti O O Sr O Ti O O Sr O Ti O O Sr O Ti O O", "substrate_atoms": 32, "positions_from_the_learned_potential_A": [[2.78, 0.02, 6.86], [1.17, 4.06, 7.05], [4.4, 1.51, 7.05], [2.78, 2.78, 8.46], [5.56, 5.56, 8.52], [4.18, 4.2, 9.96], [1.37, 1.36, 9.96], [5.56, 2.78, 11.3], [2.78, 5.56, 11.3], [4.14, 1.42, 12.64], [1.42, 4.14, 12.64], [5.56, 5.56, 14.08], [2.78, 2.78, 14.08], [1.42, 1.42, 15.52], [4.14, 4.14, 15.52], [2.78, 5.56, 16.87], [5.56, 2.78, 16.87], [1.36, 4.2, 18.21], [4.2, 1.36, 18.21], [2.78, 2.78, 19.65], [5.56, 5.56, 19.65], [4.2, 4.2, 21.09], [1.36, 1.36, 21.09], [0.0, 2.78, 22.43], [2.78, 0.0, 22.45], [4.14, 1.44, 23.78], [1.41, 4.13, 23.78], [5.56, 0.0, 25.21], [2.77, 2.78, 25.24], [1.51, 1.3, 26.63], [4.04, 4.26, 26.62], [5.55, 2.78, 27.56], [1.42, 4.23, 46.68], [1.4, 1.44, 46.9], [1.42, 1.45, 45.01], [2.79, 2.83, 44.97], [0.02, 2.83, 44.97], [1.41, 4.22, 42.96], [1.4, 1.44, 43.01], [1.4, 1.44, 41.08], [2.8, 2.83, 41.08], [0.01, 2.83, 41.08], [1.4, 4.22, 39.14], [1.4, 1.44, 39.14], [1.4, 1.44, 37.19], [2.8, 2.83, 37.19], [0.01, 2.83, 37.19], [1.4, 4.22, 35.24], [1.4, 1.44, 35.24], [1.41, 1.5, 33.33], [2.81, 2.78, 33.29], [0.03, 2.82, 33.32], [1.41, 4.25, 31.3], [1.35, 1.4, 31.37], [1.51, 1.48, 29.52], [2.77, 2.78, 29.51], [0.0, 2.79, 29.48], [4.2, 1.45, 46.68], [4.18, 4.22, 46.9], [4.2, 4.23, 45.01], [0.01, 0.05, 44.97], [2.8, 0.05, 44.97], [4.19, 1.44, 42.96], [4.18, 4.22, 43.01], [4.19, 4.22, 41.08], [0.01, 0.05, 41.08], [2.8, 0.05, 41.08], [4.19, 1.44, 39.14], [4.19, 4.22, 39.14], [4.19, 4.22, 37.19], [0.01, 0.05, 37.19], [2.8, 0.05, 37.19], [4.19, 1.44, 35.24], [4.19, 4.22, 35.24], [4.19, 4.29, 33.32], [5.56, 0.03, 33.33], [2.78, 0.0, 33.3], [4.23, 1.5, 31.31], [4.22, 4.2, 31.37], [4.2, 4.34, 29.51], [5.54, 0.01, 29.41], [2.78, 0.02, 29.54]], "relaxed_positions_A": [[2.78, 0.02, 6.86], [1.17, 4.06, 7.05], [4.4, 1.51, 7.05], [2.78, 2.78, 8.46], [5.56, 5.56, 8.52], [4.18, 4.2, 9.96], [1.37, 1.36, 9.96], [5.56, 2.78, 11.3], [2.78, 5.56, 11.3], [4.14, 1.42, 12.64], [1.42, 4.14, 12.64], [5.56, 5.56, 14.08], [2.78, 2.78, 14.08], [1.42, 1.42, 15.52], [4.14, 4.14, 15.52], [2.78, 5.56, 16.87], [5.56, 2.78, 16.87], [1.36, 4.2, 18.21], [4.2, 1.36, 18.21], [2.78, 2.78, 19.65], [5.56, 5.56, 19.65], [4.2, 4.2, 21.09], [1.36, 1.36, 21.09], [-0.0, 2.78, 22.42], [2.78, -0.0, 22.44], [4.14, 1.43, 23.77], [1.41, 4.13, 23.76], [5.55, -0.01, 25.2], [2.77, 2.78, 25.22], [1.51, 1.3, 26.62], [4.03, 4.25, 26.62], [5.54, 2.77, 27.57], [1.43, 4.23, 46.7], [1.41, 1.44, 46.92], [1.43, 1.45, 45.03], [2.8, 2.83, 44.98], [0.03, 2.83, 44.98], [1.42, 4.23, 42.98], [1.41, 1.44, 43.02], [1.41, 1.44, 41.1], [2.81, 2.83, 41.1], [0.02, 2.83, 41.1], [1.41, 4.22, 39.15], [1.41, 1.44, 39.15], [1.41, 1.44, 37.21], [2.81, 2.83, 37.21], [0.02, 2.83, 37.21], [1.41, 4.22, 35.26], [1.41, 1.44, 35.26], [1.43, 1.5, 33.33], [2.81, 2.8, 33.3], [0.03, 2.81, 33.34], [1.42, 4.25, 31.32], [1.34, 1.41, 31.38], [1.53, 1.48, 29.52], [2.77, 2.79, 29.51], [-0.0, 2.8, 29.48], [4.21, 1.45, 46.7], [4.19, 4.22, 46.92], [4.21, 4.23, 45.03], [0.02, 0.05, 44.98], [2.81, 0.05, 44.98], [4.2, 1.45, 42.98], [4.19, 4.22, 43.02], [4.2, 4.22, 41.1], [0.02, 0.05, 41.1], [2.81, 0.05, 41.1], [4.2, 1.44, 39.15], [4.2, 4.22, 39.15], [4.2, 4.22, 37.21], [0.02, 0.05, 37.21], [2.81, 0.05, 37.21], [4.2, 1.44, 35.26], [4.2, 4.22, 35.26], [4.21, 4.28, 33.34], [5.57, 0.03, 33.34], [2.79, 0.02, 33.31], [4.24, 1.49, 31.32], [4.24, 4.2, 31.38], [4.22, 4.33, 29.52], [5.54, 0.01, 29.41], [2.78, 0.02, 29.58]], "largest_force_eV_per_A": 0.064}, "notes_on_the_results": {"known_limit": "Our DFT code often warns that a k-mesh, which is shifted off Γ, lacks the crystal's symmetry. For 107 bulk crystals with that warning, the HSE06 gaps were within 0.1 eV of VASP's. Its effect on the slabs is untested. ", "warnings": ["Cu₂ZnGeSe₄'s bare levels, and so the dipole, are those of its partly filled plane, and may be far from a real surface's. So may the line-up, where the crystals hardly bond."]}, "run_times": ["structure search with the learned potential PET-MAD and D3 (82 atoms): 179 s on 16 vCPUs (AMD EPYC).", "r²SCAN+rVV10 potentials and edges of a bulk crystal in our DFT code, 2 runs (5 to 8 atoms): 4 to 9 s each on 16 vCPUs (AMD EPYC, Intel Xeon).", "HSE06 band edges of a bulk crystal in our DFT code, 2 runs (5 to 8 atoms): 5 to 12 s each on 16 vCPUs (AMD EPYC, Intel Xeon).", "r²SCAN+rVV10 relaxation of a slab in our DFT code, 5 runs (32 to 82 atoms): 33 to 471 s each on 16 vCPUs (AMD EPYC, Intel Xeon).", "r²SCAN+rVV10 single point of a slab in our DFT code, 5 runs (32 to 82 atoms): 14 to 105 s each on 16 vCPUs (AMD EPYC)."]}